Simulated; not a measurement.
{"reaction": "RhCl(CO)2 + Al(CH3)3 → Rh(CH3)(CO)2 + Al(CH3)2Cl", "what": "Exchange of ligands in the gas: Cl on Rh changes places with CH3 on the Al of Al(CH3)3.", "about": "One reaction of two uncharged molecules in the gas. The first is a precursor for atomic layer or chemical vapour deposition, a fragment of one or the product of its earlier exchanges, and the other a co-reactant, etchant, by-product or radical that it may meet. Such reactions run where doses overlap, and are only analogues of those on a surface. The reaction was listed by rule, so the same pair may react faster in another way, and its molecules may never have been made. Each is taken as a monomer, though some, such as BH3 and many of Al's, dimerise. Formulas show which atoms are joined, and no multiple bonds.", "method": {"program": "PySCF 2.15.1, in Gaussian basis sets with density fitting. Elements beyond Kr have scalar-relativistic core potentials, and lighter ones no relativity.", "search": "The learned potential OrbMol-v2 searched each molecule's shapes, conformers and spins. It sought the path from random guesses with the bonds half made, and by drawing the free molecules together, and followed each saddle down on both sides. Isomers of one complex are taken to interconvert freely.", "structures": "The lowest few forms of each molecule and the lowest path's saddles were relaxed in ωB97X-D3(BJ), in def2-TZVP with def2-SVP on C and H. So were that path's intermediates, and the reactants' complex and the deepest one where the potential binds them by over 34 kJ/mol, in one whole spin. That functional also gave the harmonic vibrations (by finite differences), the dipoles, the Mayer bond orders and the Hirshfeld charges, whose free atoms are spherical, spin-restricted Hartree–Fock ones.", "energies": "Single points on those structures in def2-TZVPD, with no counterpoise correction. ωB97M-V is the main method, and each molecule has the spin that is lowest in it. Open shells are unrestricted, and so is a singlet saddle, pair's complex or molecule with a partly filled d shell, where ωB97X-D3(BJ) finds that lower. Those states were tested for stability only in that functional, from which the others start. The d⁰ molecules of Cr, Ru and Os were tested too, unless a doubt says otherwise, but are taken as open shells only where all four functionals prefer that by 8 kJ/mol or more, since exact exchange favours it. Other singlet molecules are restricted and untested. r²SCAN has no exact exchange, and usually puts barriers too low. Spin–orbit coupling is left out, but for the levels of free O, OH and halogen atoms, which are from separate first-order PBE0 runs in our DFT code.", "CCSD(T)": "On restricted Hartree–Fock orbitals with a frozen core, in def2-TZVPP, plus MP2's change on going to def2-QZVPP. It isn't extrapolated to a complete basis. Transition metals' outer s and p shells, and the d shells of Ga to Br and In to I, are correlated in these valence bases with no counterpoise correction, which overbinds their saddles and complexes (by up to 26 kJ/mol, or 39%, in a few tests in MP2).", "thermal_terms": "Ideal gases at 1 bar, of rigid rotors with unscaled harmonic vibrations, each in one conformer. The entropy of modes under about 100 cm⁻¹ is damped by Grimme's formula. All the methods share these terms.", "rates": "Transition-state theory from the free reactants over each saddle, with Eckart's tunnelling. That is in series with their meeting, as hard spheres 5 Å across, and with the products' parting, by detailed balance with such a meeting (or for a single product, with its falling apart at kT/h). They're forward rates, in the limit of high pressure, with any complex in a steady state. An error of 10 kJ/mol changes one eightfold at 300 °C. The shared entropies' error can be tenfold too, and isn't in the spread."}, "known_errors": ["Against measurements on small molecules, ωB97M-V missed three of our five marks. Its reaction enthalpies are off by 7 kJ/mol on average (8%) in 27 cases with no transition metal, which passed, and by 20 (24%) in 14 with one, which missed. Its 16 rates of abstraction are off threefold on average, which passed. Its 12 other rates are off twentyfold, and their changes between like cases by 106%, which missed. The worst are its only two of transition metals: Ti(NMe2)4 with NH3 is ten million times too slow, for no known reason, and Fe(CO)4 with H2, which changes spin, 20,000 times too fast. Its 20 activation energies are off by 7 kJ/mol (42%), which missed. In that order CCSD(T), which lacks that Ti case, is off by 6%, 16%, elevenfold, eightfold and 21%. Four more cases have no calculated rate. Nearly all the rates are of silanes and germanes, and none is of Mo, W, Ru, Rh or Ir, nor of an exchange between centres, a silylation, an addition to an oxo or a transfer of O.", "In 47 random cases with a rate, most of them small, a separate search from other random starts gave one over ten times higher in 1 (2%), by 300,000 times, and over ten times lower in 2.", "DFT refines only the potential's lowest saddle for a stage, unless that fails. "], "molecules": {"RhCl(CO)2": {"spin": "singlet", "reacting_bonds": ["Rh–Cl 2.24 Å, order 0.84"], "charges_e": ["Rh +0.27"], "dipole_D": 3.4, "symmetry_number": 1}, "Al(CH3)3": {"spin": "singlet", "reacting_bonds": ["Al–C 1.96 Å, order 1.05"], "dipole_D": 0.01, "symmetry_number": 6}, "Rh(CH3)(CO)2": {"spin": "singlet", "reacting_bonds": ["Rh–C 2.04 Å, order 0.86"], "charges_e": ["Rh +0.23"], "dipole_D": 1.85, "symmetry_number": 1}, "Al(CH3)2Cl": {"spin": "singlet", "reacting_bonds": ["Al–Cl 2.11 Å, order 1.14"], "charges_e": ["Al +0.58"], "dipole_D": 2.18, "symmetry_number": 2}}, "reaction_enthalpy_at_298_K_kJ_mol": {"ωB97M-V": -34.1, "PW6B95-D3(BJ)": -32.8, "PBE0-D3(BJ)": -32.4, "r²SCAN-D4": -33.1, "CCSD(T)": -34.7, "range": "2.3 kJ/mol, 7% of their mean size", "signs": "agree"}, "of_which_zero_point_kJ_mol": 0.7, "reaction_entropy_at_298_K_J_mol_K": 9.9, "ωB97M-V_reaction_free_energy_at_1_bar_kJ_mol": {"100 °C": -37.9, "200 °C": -38.9, "300 °C": -40.0, "400 °C": -41.1}, "paths": [{"whole_spin": "singlet", "tries": 64, "path": "The lowest found. A lower one may exist.", "stages": [{"no_barrier": "On the potential the free reactants can fall together into an intermediate with both the old and the new bonds with no barrier. ωB97X-D3(BJ) single points at 17 places on that approach, from +4 to -200 kJ/mol over those molecules in their lowest spins, show none over 4 kJ/mol, though one between two of them wouldn't show, and that functional and basis tend to bind more than ωB97M-V does."}, {"no_barrier": "On the potential the free products can fall together into an intermediate with both the old and the new bonds with no barrier. ωB97X-D3(BJ) single points at 25 places on that approach, from +2 to -168 kJ/mol over those molecules in their lowest spins, show none over 4 kJ/mol, though one between two of them wouldn't show, and that functional and basis tend to bind more than ωB97M-V does."}], "lowest_complexes_found": [{"what": "an intermediate with both the old and the new bonds", "enthalpy_over_the_free_reactants_at_298_K_kJ_mol": {"ωB97M-V": -170.1, "PW6B95-D3(BJ)": -169.7, "PBE0-D3(BJ)": -167.7, "r²SCAN-D4": -167.1, "range": "3.0 kJ/mol, 2% of their mean size", "signs": "agree"}, "entropy_at_298_K_J_mol_K": -183.2, "parting": ["Rh–Cl 2.40 Å, order 0.52", "Al–C 2.20 Å, order 0.48"], "forming": ["Rh–C 2.19 Å, order 0.58", "Al–Cl 2.29 Å, order 0.62"], "other_bonds_between_the_two": ["Rh–Al 2.64 Å, order 0.21"], "charge_on_the_first_reactants_atoms_e": 0.08}, {"what": "the reactants' complex", "enthalpy_over_the_free_reactants_at_298_K_kJ_mol": {"ωB97M-V": -133.2, "PW6B95-D3(BJ)": -130.5, "PBE0-D3(BJ)": -132.1, "r²SCAN-D4": -138.2, "range": "7.7 kJ/mol, 6% of their mean size", "signs": "agree"}, "entropy_at_298_K_J_mol_K": -184.9, "parting": ["Rh–Cl 2.31 Å, order 0.84", "Al–C 2.18 Å, order 0.49"], "forming": ["Rh–C 2.16 Å, order 0.63", "Al–Cl 3.36 Å, order 0.00"], "other_bonds_between_the_two": ["Rh–Al 2.41 Å, order 0.55"], "charge_on_the_first_reactants_atoms_e": -0.01}]}], "rates": {"no_saddle": "The methods enter only by the reaction's free energy, so their agreement says nothing of the rate's error.", "°C": [100, 200, 300, 400], "log10_rate_constant_cm3_per_molecule_and_s": {"hard spheres": [-9.5, -9.5, -9.4, -9.4]}, "ωB97M-V_log10_chance_per_collision": [0.0, 0.0, 0.0, 0.0], "ωB97M-V_limited_at_300_°C_by": "the reactants' meeting, so this is only a ceiling, and the need to line up can make the real rate far lower"}, "doubts": ["Some of these results are doubtful; see the notes after them."], "notes_on_the_results": {"doubts": ["At 100 °C and 1 bar a complex's free energy in ωB97M-V is 64 kJ/mol under both the free reactants' and the products'. So once collisions have cooled it the pair can be held there, and the products may come far more slowly than this rate, which counts only free reactants."]}, "run_times": ["search over shapes, conformers and spins, with the learned potential OrbMol-v2, 4 runs (6 to 13 atoms): 26 to 28 s each on 4 vCPUs (AMD EPYC, Intel Xeon).", "ωB97X-D3(BJ) relaxations and vibrations, and single points in four functionals, in PySCF (6 atoms): 1,873 s on 16 vCPUs (AMD EPYC).", "ωB97X-D3(BJ) relaxations and vibrations, and single points in four functionals, in PySCF, 2 runs (10 to 13 atoms): 141 to 320 s each on 4 vCPUs (AMD EPYC).", "ωB97X-D3(BJ) relaxations and vibrations, and single points in four functionals, in PySCF (9 atoms): 251 s on 8 vCPUs (AMD EPYC).", "search for a reaction's path, with the learned potential OrbMol-v2 (19 atoms): 501 s on 16 vCPUs (AMD EPYC).", "ωB97X-D3(BJ) single points along a path, in PySCF, 2 runs (19 atoms): 1,074 to 1,308 s each on 8 vCPUs (AMD EPYC).", "ωB97X-D3(BJ) relaxation of a complex, its vibrations, and single points in four functionals, in PySCF, 2 runs (19 atoms): 2,061 to 2,696 s each on 8 vCPUs (AMD EPYC).", "CCSD(T) in a triple-zeta basis, and MP2 in that and a quadruple-zeta one, in PySCF, 3 runs (6 to 13 atoms): 167 to 564 s each on 8 vCPUs (AMD EPYC).", "CCSD(T) in a triple-zeta basis, and MP2 in that and a quadruple-zeta one, in PySCF (9 atoms): 1,236 s on 16 vCPUs (AMD EPYC)."]}